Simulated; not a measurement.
{"material": "Cmcm FeAl₆(001) on P6₃/mmc MoTe₂(0001)", "family": "metals on semiconductors and insulators", "design": {"substrate": "MoTe2", "film": "FeAl6", "fit": 1}, "method": "One abrupt interface between two stoichiometric slabs in vacuum, at 0 K, with the film strained to the substrate. Indices are on the axes of each space group's standard setting. Each crystal was relaxed beforehand in r²SCAN+rVV10 in VASP. The learned potential PET-MAD ranked its faces and endings, and with D3 chose the arrangement, and but for magnetic metals and some other magnets set the film's thinning and inner displacements and each slab's far face, which DFT holds as they are. r²SCAN+rVV10 in our DFT code (PAW, 480 eV, dipole correction) relaxed up to 6 Å on each side of the interface, and the same atoms of each slab alone, for up to three pairs of endings. The values are those of the pair with the highest work of separation less the cost of its two cuts, which is the potential's less what the bare slabs gain in DFT. Band edges are those of the unstrained bulk crystals in HSE06, plus any spin–orbit shift from r²SCAN in VASP, lined up by the atoms' potentials in each slab's middle, and followed to the interface along any field there.", "check_against_measurements": {"summary": "The barriers were compared with published measurements on 249 pairs, whatever face was measured and with a pair's two barriers related by its measured gap, and were 0.45 eV off for electrons and 0.53 for holes (root mean square), with the largest misses on wide gaps. Their differences between two substrates under one metal beat predicting none, though for electrons only narrowly without the gaps of over 5 eV, but those between two metals on one substrate didn't: they were 0.44 eV off against 0.38, though 70% of those measured at 0.2 eV or more had the right sign. The works were compared with those of 62 pairs, mostly from liquid drops on ceramics or glass and then raised by 28% (the median by which the solid metals' calculated surface energies exceed their liquids' measured surface tensions), and were 0.76 J/m² too high on average, most of all on nitrides, SiC and diamond, and their differences were worse than predicting none (1.04 against 0.54 J/m²). The dipole is unchecked. Where two metals' barriers were calculated to differ by 0.65 eV or more, the measured difference was typically a third of that, so a ranking of metals is the calculation's, and may not hold in real contacts. The 25 electron barriers that were calculated at 0.6 eV or less, with 1.5 eV or more for holes, were 0.5 eV too low on average. About a fifth of the library was added after this comparison: most of its magnets, ordered alloys and semimetals, every crystal of over 24 atoms, and those with Pr, Nd or a noble gas. Eleven electron barriers with those metals, seven of them Cr's, were then 0.77 eV off, or 0.43 without Cr on BN, which was 2.2 eV too low. Three more were stopped unfinished.", "properties": {"electron barrier": {"bar": "missed, with an error in a change of substrate of 0.63 eV, against a bar of 0.40 and 1.31 for predicting no change", "least_change_taken_as_resolved": "0.65 eV"}, "hole barrier": {"bar": "missed, with an error in a change of substrate of 0.80 eV, against a bar of 0.40 and 1.71 for predicting no change", "least_change_taken_as_resolved": "0.8 eV"}}, "failed": {"a barrier's change between two metals on one substrate": "an error of 0.44 eV, against a bar of 0.40 and 0.38 for predicting no change", "work of separation": "an error in a change of 1.04 J/m², against a bar of 0.45 and 0.54 for predicting no change"}}, "known_limit": "Against measurements of liquid metals on crystals with a gap, this method's works of separation did worse than predicting no change. They are those of ideal, clean faces, and can be many times the measured ones, above all on diamond, SiC and nitrides.", "warnings": ["Nothing tests how far the two crystals would react in time, or whether this interface could be grown. Other faces, endings or oxygen contents can give very different values."], "substrate": {"formula": "MoTe2", "space_group": "P6_3/mmc", "lattice_lengths_A": [3.546, 3.546, 14.239], "face": "(0001)", "cells_in_the_ending": 1, "outer_planes_before_relaxing": "Te, Mo at 1.8 Å", "on_the_relaxed_bare_face": "each element's outermost atom lies at a depth of 0.0 Å for Te and 1.8 Å for Mo", "hse06_gap_eV": 1.21, "r2scan_rvv10_gap_without_spin_orbit_coupling_eV": 0.9, "spin_orbit_coupling_included": true, "bare_ionisation_energy_eV": 5.14, "bare_electron_affinity_eV": 3.93}, "film": {"formula": "FeAl6", "space_group": "Cmcm", "lattice_lengths_A": [7.368, 6.39, 8.665], "face": "(001)", "cells_in_the_ending": 1, "outer_planes_before_relaxing": "Al, FeAl₂ at 1.3 Å, Al at 2.6 Å", "on_the_relaxed_bare_face": "each element's outermost atom lies at a depth of 0.0 Å for Al and 1.5 Å for Fe", "note": "The lattice lengths are the unstrained crystal's, and the bare levels the strained film's.", "bare_work_function_eV": 4.38}, "fit": "2 cells of FeAl₆(001) on 4 of MoTe₂(0001), with [010] along [1-100], in 43.6 Å² and 90 atoms; the film is strained by −3.8% and −3.9% in the plane and +3.3% along its normal", "values": {"electron_barrier_eV": 0.3, "hole_barrier_eV": 0.9, "work_of_separation_J_per_m2": 0.57, "shortest_distance_across_A": 2.77, "interface_dipole_eV": 0.14}, "standard_errors": {"work_of_separation_J_per_m2": 0.03, "interface_dipole_eV": 0.03, "shortest_distance_across_A": 0.01}, "definitions": {"electron_barrier_eV": "The substrate's conduction edge less the Fermi level.", "hole_barrier_eV": "The Fermi level less the substrate's valence edge.", "work_of_separation_J_per_m2": "The energy to part the interface into two relaxed slabs, with the film still strained.", "shortest_distance_across_A": "The shortest distance between an atom of the substrate and one of the film.", "interface_dipole_eV": "How far joining raises the film's levels against the substrate's, from where a common vacuum level puts them.", "standard_errors": "Rough allowances for tied endings, a field in a slab, charge in r²SCAN's bands or a semimetal's gap on the k-mesh. They aren't statistical, and leave out the method's own error."}, "search": ["the learned potential PET-MAD, with D3's dispersion, relaxed 48 placings of 3 pairs of endings, and has a work of separation of 0.72 J/m² for this one", "MoTe₂ ends, before relaxing and in one cell of its face, in Te, Mo at 1.8 Å", "FeAl₆ ends, before relaxing and in one cell of its face, in Al, FeAl₂ at 1.3 Å, Al at 2.6 Å"], "other_endings": ["in the same DFT with FeAl₆ ending in Al, Al₂ at 0.9 Å, Al at 1.7 Å, which ranks 0.07 J/m² behind: electron barrier 0.31 eV, hole barrier 0.90 eV, dipole +0.08 eV and work of separation 0.63 J/m², with a bare work function of 4.32 eV for FeAl₆ and Al–Te nearest across (its joined cell's furthest atom, of Al, moved 0.40 Å)", "in the same DFT with FeAl₆ ending in Al₂, Al at 0.9 Å, FeAl₂ at 2.2 Å, which ranks 0.20 J/m² behind: electron barrier 0.43 eV, hole barrier 0.78 eV, dipole +0.13 eV and work of separation 0.37 J/m², with a bare work function of 4.49 eV for FeAl₆ and Al–Te nearest across (its joined cell's furthest atom, of Al, moved 0.24 Å)", "another pair of endings ties with the first, in this ranking or in the potential's alone, so its values could have come first"], "bonding": "shortest distance across 2.77 Å (Al–Te, the film's atom first); contacts within 1.17 times their covalent radii and 0.7 Å of both atoms' shortest: Al–Te 2.3 per nm² at 2.77 Å", "structure": {"cell_A": [[0.0, 6.142, 0.0], [-7.092, 0.0, 0.0], [0.0, 0.0, 53.76]], "symbols": "Te Mo Te Te Mo Te Te Mo Te Te Mo Te Te Mo Te Te Mo Te Te Mo Te Te Mo Te Te Mo Te Te Mo Te Te Mo Te Te Mo Te Te Mo Te Te Mo Te Te Mo Te Te Mo Te Al Al Al Fe Al Al Al Al Al Al Fe Al Al Al Al Al Al Fe Al Al Al Al Al Al Fe Al Al Al Al Al Al Fe Al Al Al Al Al Al Fe Al Al Al", "substrate_atoms": 48, "positions_from_the_learned_potential_A": [[-1.78, 1.02, 6.86], [-3.55, 2.05, 8.65], [-1.78, 1.02, 10.44], [-3.55, 2.05, 13.92], [-1.77, 1.02, 15.72], [-3.55, 2.05, 17.51], [-1.77, 1.02, 21.04], [-3.55, 2.05, 22.84], [-1.77, 1.02, 24.63], [-3.55, 2.05, 28.12], [-1.77, 1.07, 29.91], [-3.55, 2.05, 31.74], [-3.55, 4.09, 6.86], [-5.33, 5.12, 8.65], [-3.55, 4.09, 10.44], [-5.32, 5.12, 13.92], [-3.55, 4.09, 15.72], [-5.32, 5.12, 17.51], [-3.55, 4.09, 21.04], [-5.32, 5.12, 22.84], [-3.55, 4.09, 24.63], [-5.31, 5.12, 28.13], [-3.59, 4.07, 29.93], [-5.31, 5.11, 31.77], [-5.32, 1.02, 6.86], [-0.01, 2.05, 8.65], [-5.32, 1.02, 10.44], [0.0, 2.05, 13.92], [-5.32, 1.02, 15.72], [0.0, 2.05, 17.51], [-5.32, 1.02, 21.04], [0.0, 2.05, 22.84], [-5.32, 1.02, 24.63], [-7.07, 2.04, 28.13], [-5.31, 1.01, 29.94], [-7.07, 2.05, 31.74], [-0.0, 4.09, 6.86], [-1.78, 5.12, 8.65], [-0.01, 4.09, 10.44], [-1.77, 5.12, 13.92], [0.0, 4.09, 15.72], [-1.77, 5.12, 17.51], [0.0, 4.09, 21.04], [-1.77, 5.12, 22.84], [0.0, 4.09, 24.63], [-1.76, 5.11, 28.15], [-7.03, 4.07, 29.93], [-1.76, 5.12, 31.61], [-6.83, 0.55, 46.9], [-4.38, 0.09, 46.71], [-1.91, 5.68, 46.02], [-1.87, 3.72, 44.47], [-3.2, 1.7, 44.72], [-0.57, 1.67, 44.44], [-1.86, 5.72, 43.31], [-4.12, 0.5, 42.3], [-6.62, 0.35, 42.31], [-1.79, 1.26, 41.37], [-1.79, 3.24, 40.07], [-0.49, 5.26, 40.07], [-3.09, 5.27, 40.07], [-1.79, 1.28, 38.77], [-6.58, 0.45, 37.84], [-4.08, 0.43, 37.83], [-1.78, 5.69, 36.92], [-1.78, 3.69, 35.77], [-3.09, 1.63, 35.46], [-0.47, 1.64, 35.46], [-1.77, 5.56, 34.3], [-3.28, 3.62, 46.9], [-0.83, 3.16, 46.71], [-5.45, 2.61, 46.02], [-5.42, 0.65, 44.47], [-6.74, 4.77, 44.72], [-4.11, 4.74, 44.44], [-5.41, 2.65, 43.31], [-0.58, 3.57, 42.3], [-3.07, 3.42, 42.31], [-5.34, 4.33, 41.37], [-5.34, 0.17, 40.07], [-4.03, 2.19, 40.07], [-6.63, 2.2, 40.07], [-5.33, 4.35, 38.75], [-3.04, 3.49, 37.84], [-0.53, 3.47, 37.84], [-5.32, 2.66, 36.82], [-5.33, 0.62, 35.75], [-6.64, 4.7, 35.48], [-4.01, 4.71, 35.46], [-5.32, 2.42, 34.17]], "relaxed_positions_A": [[-1.78, 1.02, 6.86], [-3.55, 2.05, 8.65], [-1.78, 1.02, 10.44], [-3.55, 2.05, 13.92], [-1.77, 1.02, 15.72], [-3.55, 2.05, 17.51], [-1.77, 1.02, 21.04], [-3.55, 2.05, 22.84], [-1.77, 1.02, 24.63], [-3.56, 2.06, 28.08], [-1.77, 1.08, 29.86], [-3.55, 2.06, 31.7], [-3.55, 4.09, 6.86], [-5.33, 5.12, 8.65], [-3.55, 4.09, 10.44], [-5.32, 5.12, 13.92], [-3.55, 4.09, 15.72], [-5.32, 5.12, 17.51], [-3.55, 4.09, 21.04], [-5.32, 5.12, 22.84], [-3.55, 4.09, 24.63], [-5.31, 5.13, 28.08], [-3.59, 4.09, 29.89], [-5.31, 5.12, 31.73], [-5.32, 1.02, 6.86], [-0.01, 2.05, 8.65], [-5.32, 1.02, 10.44], [0.0, 2.05, 13.92], [-5.32, 1.02, 15.72], [0.0, 2.05, 17.51], [-5.32, 1.02, 21.04], [0.0, 2.05, 22.84], [-5.32, 1.02, 24.63], [-7.06, 2.06, 28.08], [-5.31, 1.02, 29.89], [-7.07, 2.06, 31.7], [-0.0, 4.09, 6.86], [-1.78, 5.12, 8.65], [-0.01, 4.09, 10.44], [-1.77, 5.12, 13.92], [0.0, 4.09, 15.72], [-1.77, 5.12, 17.51], [0.0, 4.09, 21.04], [-1.77, 5.12, 22.84], [0.0, 4.09, 24.63], [-1.76, 5.12, 28.12], [-7.03, 4.09, 29.89], [-1.76, 5.15, 31.58], [-6.82, 0.52, 46.99], [-4.37, 0.06, 46.8], [-1.9, 5.65, 46.11], [-1.87, 3.69, 44.56], [-3.19, 1.67, 44.81], [-0.56, 1.65, 44.53], [-1.86, 5.7, 43.39], [-4.11, 0.47, 42.39], [-6.61, 0.32, 42.4], [-1.79, 1.24, 41.46], [-1.78, 3.21, 40.16], [-0.48, 5.23, 40.16], [-3.08, 5.25, 40.16], [-1.78, 1.25, 38.85], [-6.58, 0.42, 37.9], [-4.07, 0.42, 37.9], [-1.78, 5.69, 36.97], [-1.78, 3.68, 35.83], [-3.09, 1.63, 35.52], [-0.47, 1.63, 35.53], [-1.78, 5.55, 34.32], [-3.28, 3.59, 46.99], [-0.82, 3.13, 46.8], [-5.45, 2.58, 46.11], [-5.41, 0.62, 44.56], [-6.74, 4.74, 44.81], [-4.1, 4.72, 44.53], [-5.4, 2.62, 43.39], [-0.57, 3.54, 42.39], [-3.06, 3.4, 42.4], [-5.33, 4.31, 41.46], [-5.33, 0.14, 40.16], [-4.03, 2.16, 40.16], [-6.63, 2.18, 40.16], [-5.32, 4.32, 38.84], [-3.04, 3.47, 37.9], [-0.52, 3.47, 37.9], [-5.32, 2.65, 36.9], [-5.32, 0.63, 35.81], [-6.64, 4.72, 35.54], [-4.01, 4.72, 35.54], [-5.33, 2.45, 34.23]], "largest_force_eV_per_A": 0.01}, "run_times": ["structure search with the learned potential PET-MAD and D3 (90 atoms): 175 s on 16 vCPUs (AMD EPYC).", "r²SCAN+rVV10 potentials and edges of a bulk crystal in our DFT code (6 atoms): 4 s on 16 vCPUs (AMD EPYC).", "HSE06 band edges of a bulk crystal in our DFT code (6 atoms): 31 s on 16 vCPUs (Intel Xeon).", "r²SCAN+rVV10 relaxation of a slab in our DFT code, 7 runs (42 to 90 atoms): 31 to 249 s each on 16 vCPUs (AMD EPYC).", "r²SCAN+rVV10 single point of a slab in our DFT code, 7 runs (42 to 90 atoms): 38 to 289 s each on 16 vCPUs (AMD EPYC, Intel Xeon)."]}